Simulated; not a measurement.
{"formula": "Ba2GaGeAs", "space_group": "P2_1/m", "property": "orbital make-up of the electronic states", "method": {"name": "r²SCAN+rVV10, with Löwdin's projections of the states", "program": "our DFT code", "known_error": "In our tests on 61 crystals, our DFT code and VASP agreed within 0.05 eV on a centre and 1 point on a share nine times in ten, but another choice of orbitals often changes a share by 10 to 60% of itself, and typically moves a centre by 0.1 eV, or by 0.3 for an early metal's d and 0.7 for a metal's p."}, "notes": ["Our DFT code projects the states on free atoms' orbitals, made orthogonal by Löwdin's method, and our own script averages over energy, so counts and shares are approximate.", "A shell's centre is the mean energy of the middle 80% of its filled states, over all its element's atoms, and its marks are the means around their 10% and 90% points. Its count includes its share of the bonds, so a formally empty shell has one too.", "Energies are from the Fermi level, and states are counted down to −17 eV. A shell may have gaps between its marks, so its centre is a mean and needn't be a level. Weight in a distant band can pull a mark far out, and the centre too.", "Densities of states are of both spins, and are converged to about 5%, except beside narrow peaks and in dips. Those at the Fermi level are averaged over about 0.1 eV, so beside a steep edge they take in its tail.", "The rest of the states lies in shells that aren't named, such as most elements' outer s, or in no orbital, as between the atoms. Most metals' empty p shells aren't projected on, so their neighbours' counts and shares take in part of that weight.", "The empty d shell of Ba is projected on for the shares, and not for the counts.", "The d shell of Ba is wide enough to take in part of the neighbours' states, so its weight at the Fermi level can be too high.", "These states are calculated without spin–orbit coupling, which would split Ba 5p."], "caution": "The crystal's structure or ground state is in some doubt; see the notes after the results.", "structure": {"cell": {"a": 7.968, "b": 4.389, "c": 9.876, "beta": 106.4}, "sites": [["Ba", "2e", 0.2054, 0.25, 0.4162], ["Ba", "2e", 0.2348, 0.25, 0.9549], ["Ga", "2e", 0.5192, 0.25, 0.7397], ["Ge", "2e", 0.6517, 0.25, 0.2967], ["As", "2e", 0.8298, 0.25, 0.8241]], "relaxed_in": "r²SCAN+rVV10", "starting_structure": "a guess, made by putting other elements into a structure that a learned potential had relaxed, and scaling its cell"}, "values": {"filled_shells": {"Ba 5p": {"electrons_per_atom": 6.0, "centre_eV": -13.68, "lower_mark_eV": -14.0, "upper_mark_eV": -13.0}, "Ga 4s": {"electrons_per_atom": 1.2, "centre_eV": -6.74, "lower_mark_eV": -10.4, "upper_mark_eV": -4.1}, "Ga 4p": {"electrons_per_atom": 2.2, "centre_eV": null, "lower_mark_eV": null, "upper_mark_eV": -1.0}, "Ge 4s": {"electrons_per_atom": 1.5, "centre_eV": -7.81, "lower_mark_eV": -9.0, "upper_mark_eV": -3.9}, "Ge 4p": {"electrons_per_atom": 3.5, "centre_eV": -1.61, "lower_mark_eV": -5.0, "upper_mark_eV": -0.6}, "As 4s": {"electrons_per_atom": 1.7, "centre_eV": -10.02, "lower_mark_eV": -12.2, "upper_mark_eV": -6.7}, "As 4p": {"electrons_per_atom": 4.6, "centre_eV": -1.87, "lower_mark_eV": -4.8, "upper_mark_eV": -0.7}}, "states_at_the_fermi_level_per_eV_per_atom": 0.025, "mean_states_per_eV_per_atom_in_ranges_from_the_fermi_level": {"−1.5 to 0 eV": 0.61, "−0.3 to 0 eV": 0.031, "0 to 0.3 eV": 0.16, "0 to 1.5 eV": 0.36}, "shares_at_the_fermi_level_percent": {"Ba 5d": 44, "Ga 4p": 29, "As 4p": 14, "Ge 4p": 9, "the rest": 4}, "states_at_the_fermi_level_per_eV_per_atom_of_its_element": {"Ba 5d": 0.028, "Ga 4s": 0.0, "Ga 4p": 0.037, "Ge 4s": 0.0, "Ge 4p": 0.011, "As 4s": 0.0, "As 4p": 0.017}}, "ground_state": {"method": "r²SCAN+rVV10", "program": "our DFT code", "energy_above_hull_meV_per_atom": 87, "magnetic_order": "none"}, "notes_on_the_results": {"notes": ["Part of Ga 4p lies far down, among the s bands, which pull its lower mark down to −10.1 eV, and can pull its centre too, which comes out at −3.55 eV, so neither is given as a value.", "Within 1.5 eV of the Fermi level the density of states, per eV and atom and averaged over about 0.1 eV, is highest (1.18) at −1.00 eV. It stays above half of that from −1.28 to −0.53 eV. Within 1.5 eV of the Fermi level it is lowest (0.015) at −0.05 eV.", "The remaining notes are on the crystal's structure and ground state.", "The ground state's bands, in r²SCAN+rVV10, touch or overlap only slightly, and that functional can close a real gap."]}, "run_times": {"this_property": ["Our DFT code, r²SCAN+rVV10 single point with density of states, 2 runs (10 atoms, 84 k-points, 945-point k-mesh for the density of states): 46 to 55 s each on 16 vCPUs (AMD EPYC).", "Of these, the runs added for the analysis of the shells (methods run: r²SCAN+rVV10) used 12 vCPU-minutes.", "Of these, the runs added for the analysis of the Fermi level (methods run: r²SCAN+rVV10) used 15 vCPU-minutes.", "A calculation may also rest on runs that weren't added for it."]}}